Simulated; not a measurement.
{"series": "Se at the grain boundaries of Mo (bcc)", "what_changes": "the boundary", "about": "These values are gathered from the members' own records, and the series may have further members that aren't given here. A pair of members is compared in the methods that have both. The methods disagree on it if two put it in opposite orders, each by more than any stated margin, and it's otherwise too close to tell if one is within that margin. Signs are counted likewise. A percentage is null where the mean size is within the margin. Agreement between methods doesn't show that they're right.", "quantities": [{"quantity": "segregation energy, in eV: the guest's lowest form at the boundary less its lowest in the bulk, so negative where it's bound", "methods_and_checks": ["r²SCAN relaxations, from a learned potential's search, with the other methods as single points on those structures, scaled to their own lattices. They're at 0 K, with one guest in a small periodic cell. In our tests on 14 cases in metals, twice the area moved the lowest segregation energy by 0.04 eV on average (6% of the mean size, and at most 0.20 eV), and the change in the work of separation by 0.05 eV on average (5% of the mean size, and at most 0.39 eV). Harder searches on other potentials found a form over 0.05 eV lower, in the bulk or at the boundary, in none of 40 random cases, and on the faces in 1 of 40. This sort missed its lab check, of segregation energies in metals. Differences between guests' enthalpies in one metal were off by 0.43 eV, or 139% of their measured size. The median of three of our higher-energy boundaries stood for a polycrystal. Ours is the lowest site's energy at 0 K, while a measurement is made hot, and averages over many sites."], "members": [{"member": "Σ9 (114)[1-10] symmetric tilt boundary", "r²SCAN": -1.84, "PBEsol": -1.64, "RPBE": -1.59}, {"member": "Σ5 (210)[001] symmetric tilt boundary", "r²SCAN": -1.87, "PBEsol": -1.6, "RPBE": -1.63}], "agreement": {"margin": 0.05, "all methods": {"on_each_member's_sign": {"agree": 2, "disagree": 0}, "on_each_pair's_order": {"agree": 0, "disagree": 0, "too_close_to_tell": 1}}, "PBEsol against r²SCAN": {"on_each_member's_sign": {"agree": 2, "disagree": 0}, "on_each_pair's_order": {"agree": 0, "disagree": 0, "too_close_to_tell": 1}, "mean_difference": 0.235, "mean_absolute_difference_as_percent_of_the_mean_size": 12.7, "mean_absolute_difference_in_changes_between_members_as_percent_of_their_mean_size": null}, "RPBE against r²SCAN": {"on_each_member's_sign": {"agree": 2, "disagree": 0}, "on_each_pair's_order": {"agree": 0, "disagree": 0, "too_close_to_tell": 1}, "mean_difference": 0.245, "mean_absolute_difference_as_percent_of_the_mean_size": 13.2, "mean_absolute_difference_in_changes_between_members_as_percent_of_their_mean_size": null}}}, {"quantity": "change in the ideal work of separation, in eV for each guest, when the boundary is parted into two free faces, with the guest in its lowest form on or just under either face", "methods_and_checks": ["r²SCAN relaxations, from a learned potential's search, with the other methods as single points on those structures, scaled to their own lattices. They're at 0 K, with one guest in a small periodic cell. In our tests on 14 cases in metals, twice the area moved the lowest segregation energy by 0.04 eV on average (6% of the mean size, and at most 0.20 eV), and the change in the work of separation by 0.05 eV on average (5% of the mean size, and at most 0.39 eV). Harder searches on other potentials found a form over 0.05 eV lower, in the bulk or at the boundary, in none of 40 random cases, and on the faces in 1 of 40. This sort passed its lab check, of the sign of a guest's effect on cohesion in metals. Most of those measurements are loose, and the size of the change is unchecked."], "members": [{"member": "Σ9 (114)[1-10] symmetric tilt boundary", "r²SCAN": -2.99, "PBEsol": -2.62, "RPBE": -2.88}, {"member": "Σ5 (210)[001] symmetric tilt boundary", "r²SCAN": -2.98, "PBEsol": -2.75, "RPBE": -2.82}], "agreement": {"margin": 0.05, "all methods": {"on_each_member's_sign": {"agree": 2, "disagree": 0}, "on_each_pair's_order": {"agree": 0, "disagree": 1}}, "PBEsol against r²SCAN": {"on_each_member's_sign": {"agree": 2, "disagree": 0}, "on_each_pair's_order": {"agree": 0, "disagree": 0, "too_close_to_tell": 1}, "mean_difference": 0.3, "mean_absolute_difference_as_percent_of_the_mean_size": 10.1, "mean_absolute_difference_in_changes_between_members_as_percent_of_their_mean_size": null}, "RPBE against r²SCAN": {"on_each_member's_sign": {"agree": 2, "disagree": 0}, "on_each_pair's_order": {"agree": 0, "disagree": 0, "too_close_to_tell": 1}, "mean_difference": 0.135, "mean_absolute_difference_as_percent_of_the_mean_size": 4.5, "mean_absolute_difference_in_changes_between_members_as_percent_of_their_mean_size": null}}}]}